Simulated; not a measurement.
{"formula": "CuMn2Se2S2", "space_group": "F-43m", "property": "magnetic ground state among collinear orders", "method": {"name": "r²SCAN", "program": "dft", "known_error": "On metals of V to Ni other than oxides and halides in our tests, it told rightly whether a magnet has a net moment or is an antiferromagnet in 82 of 96, made strong magnets' net moments 14% too large on average, and gave moments to 13 of 22 that have no magnetic order. Its competing phases and elements may have used any of our builds. Put on one zero, their energies agreed within 0.13 meV per atom in nine of ten, but about one magnetic run in fifty ended in another state."}, "notes": ["The moments are spins alone, and a site's is that within a sphere whose radius is about 0.4 of its atom's shortest bond.", "A label such as Cu1 counts that element's sites, in the structure's order.", "The polarisation is averaged over about 0.1 eV.", "Without a U, r²SCAN can turn an insulating sulfide or selenide with moments into a metal, as r²SCAN did GaV₄S₈ in our tests, though most such metals had no gap in HSE06 either.", "r²SCAN can give a metal moments that are too large, or that the real one lacks, and can choose the wrong order."], "caution": "Some of these results are doubtful; see the notes after them.", "values": {"magnetic_order": "ferromagnetic", "kind_of_order_is_decided_in_this_method": true, "net_moment_μB_per_formula_unit": 7.0, "magnetisation_T": 0.62, "site_moments_μB": {"Cu1": -0.2, "Cu2": -0.1, "Mn": 3.61, "Se": -0.15, "S": -0.07}, "spin_polarisation_at_fermi_level_percent": 99, "whole_band_gap_of_the_insulating_spin_eV": 0.41, "list_of_orders": [{"order": "parallel spins", "energy_meV_per_magnetic_atom": 0}, {"order": "spins opposed in half of the Mn–Mn pairs at 3.43 Å, none at 3.77 Å and half at 6.24 Å", "energy_meV_per_magnetic_atom": 38}, {"order": "spins opposed in 2/3 of the Mn–Mn pairs at 3.43 Å, 2/3 at 3.77 Å and 2/3 at 6.24 Å", "energy_meV_per_magnetic_atom": 42}, {"order": "spins opposed in 2/3 of the Mn–Mn pairs at 3.43 Å, none at 3.77 Å and 2/3 at 6.24 Å", "energy_meV_per_magnetic_atom": 56}]}, "structure": {"cell": {"a": 10.18}, "sites": [["Cu", "4a", 0, 0, 0], ["Cu", "4c", 0.25, 0.25, 0.25], ["Mn", "16e", 0.619, 0.619, 0.619], ["Se", "16e", 0.8677, 0.8677, 0.8677], ["S", "16e", 0.3814, 0.3814, 0.3814]], "relaxed_in": "r²SCAN", "starting_structure": "a guess, made by putting other elements into another crystal's structure, and relaxing or resizing it with learned potentials"}, "ground_state": {"method": "r²SCAN", "program": "dft", "energy_above_hull_meV_per_atom": 8}, "notes_on_the_results": {"notes": ["By their coarse meshes of k-points, the list's energies can be several meV off.", "This is the lowest state found from six collinear starts. The list's distances and energies, per Mn, are from rougher runs with fewer k-points, on the structure relaxed from parallel spins. With the two compared states relaxed and with the full k-points, the best other state lies 30 meV per Mn higher. The list leaves out further states, from +101 up.", "The Mn ions lie on a symmetry axis and, by a rough count from the net moment, may have their d level partly filled, and no run started from a Jahn–Teller distortion that alternates from ion to ion. So r²SCAN could have missed a gap that needs such a distortion, or an order of the orbitals or charges.", "It is a half-metal, with its gap in the minority spin."]}}